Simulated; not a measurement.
{"formula": "Zr2Rh5Sb", "space_group": "Pbam", "property": "plasma frequency and Fermi velocity", "method": {"name": "r²SCAN", "program": "The DFT code and BoltzTraP2 26.3.1", "known_error": "In our tests on 28 metals, its plasma frequencies missed the measured ones by 13% in the median and were mostly too high, most of all in the magnets Fe and FeSn, at 1.7 and 2.6 times the measured."}, "notes": ["BoltzTraP2 interpolated the bands from 360 irreducible k-points. The sums over the Fermi surface are at 300 K, without spin–orbit coupling. The plasma frequency is Drude's, unscreened. All electrons are taken to have one mean free path λ, which isn't calculated. Correlations that make electrons heavier are left out."], "caution": "Some of these results are doubtful; see the notes after them.", "values": {"plasma_frequency_eV": 0.73, "rms_fermi_velocity_1e5_m_per_s": 2.85, "resistivity_times_mean_free_path_1e-16_ohm_m2": 293, "lowest_plasma_frequency_eV": 0.6, "highest_plasma_frequency_eV": 0.91, "resistivity_times_mean_free_path_along_best_axis_1e-16_ohm_m2": 206, "resistivity_times_mean_free_path_along_worst_axis_1e-16_ohm_m2": 408}, "structure": {"cell": {"a": 5.638, "b": 11.031, "c": 4.12}, "sites": [["Zr", "4g", 0.1765, 0.1441, 0], ["Rh", "2b", 0, 0, 0.5], ["Rh", "4g", 0.199, 0.3882, 0], ["Rh", "4h", 0.0637, 0.7467, 0.5], ["Sb", "2d", 0, 0.5, 0.5]], "relaxed_in": "r²SCAN", "starting_structure": "a guess, made by putting other elements into another crystal's structure, and relaxing or resizing it with learned potentials"}, "ground_state": {"method": "r²SCAN", "program": "dft", "energy_above_hull_meV_per_atom": 0, "magnetic_order": "none"}, "notes_on_the_results": {"notes": ["The plasma frequency is 0.91 eV along c, 0.65 along b and 0.60 along a, with a root mean square of 0.73. On their own k-mesh, these sums have 0.041 states per eV and atom at the Fermi level.", "The resistivity times λ is 206 × 10⁻¹⁶ Ω m² along c, 343 along b and 408 along a, with a harmonic mean of 293.", "In this method it has few carriers, whose number rests on a slight overlap of the bands, so these figures are only rough.", "The remaining notes are on the crystal's structure and ground state.", "The ground state's bands, in r²SCAN, touch or overlap only slightly, and that functional can close a real gap."]}, "run_times": {"this_property": ["r²SCAN single point with band energies, 5 runs (16 atoms, 180 k-points): from 12 s (bands at 150 k-points) to 31 s (bands at 320 k-points) on 16 vCPUs (AMD EPYC), summing to 1.9 min.", "BoltzTraP2, band interpolation and Boltzmann transport, 3 runs (16 atoms, 7 bands): from 3 s (64 irreducible k-points) to 4 s (360 irreducible k-points) on 4 vCPUs (AMD EPYC), summing to 10 s.", "Together these used 31 vCPU-minutes."]}}